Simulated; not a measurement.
{"material": "amorphous Si₄₉Ta₄₁Y₁₀ oxide", "family": "silicate, aluminate and oxynitride glasses", "design": {"Al": 0, "Mg": 0, "Sr": 0, "La": 0, "Y": 10, "Sc": 0, "Ta": 41, "Ti": 0, "nitrogen": 0}, "nominal_atomic_percent": {"Si": 15.53, "Ta": 12.99, "Y": 3.17, "O": 68.3}, "method": "One small cell of this glass, which a learned potential quenched from the melt. r²SCAN in the DFT code relaxed the atoms without spin, in a cell whose volume the potential had set, and HSE06 was run on the result. A gap lies between a cell's highest filled and lowest empty levels at Γ, so tail and defect states count. The formation energy is from the elements' crystals and O₂ and N₂ molecules, with no correction. The quench is many orders of magnitude faster than any real melt's, and the glass has no hydrogen or pores, so a deposited film may be denser or lighter. This composition may crystallise or unmix when it is really melted.", "check_against_measurements": "None of these values has been checked against measurements.", "atoms_in_the_cell": {"O": 56, "Si": 12, "Ta": 11, "Y": 3}, "shows_crystalline_order": false, "formation_energy_ev_per_atom": -3.021, "r2scan_gap_ev": 3.644, "hse06_gap_ev": 4.749, "relaxation": {"converged": true, "steps": 9, "energy_change_ev": -0.293, "largest_force_left_ev_per_angstrom": 0.052}, "structure_from_the_learned_potential": {"cubic_cell_side_angstrom": 10.797, "positions_angstrom": {"O": [[5.123, 10.566, 10.211], [3.496, 7.337, 7.239], [4.151, 10.046, 7.74], [6.234, 2.482, 0.012], [8.128, 0.536, 4.138], [8.82, 0.77, 1.54], [8.852, 3.009, 0.238], [7.368, 4.802, 9.893], [4.735, 6.104, 4.886], [1.513, 8.935, 6.106], [3.872, 2.15, 7.987], [0.354, 1.912, 1.15], [0.206, 3.35, 3.297], [6.669, 4.979, 6.139], [0.339, 8.691, 0.144], [5.592, 3.886, 3.83], [1.493, 5.551, 3.959], [8.029, 9.075, 10.245], [3.335, 10.588, 5.043], [1.013, 6.508, 7.243], [9.774, 7.284, 8.77], [5.389, 9.112, 2.559], [4.199, 8.192, 0.3], [5.394, 4.322, 8.298], [5.186, 8.633, 5.38], [2.669, 9.752, 1.809], [4.867, 1.039, 1.929], [2.195, 1.53, 3.251], [7.302, 10.63, 7.373], [2.059, 6.917, 1.624], [1.658, 0.822, 8.286], [9.74, 0.597, 6.399], [10.409, 2.741, 7.861], [3.05, 7.878, 3.908], [5.219, 6.148, 2.358], [8.85, 4.92, 7.61], [9.706, 5.642, 3.641], [7.318, 7.406, 3.776], [5.983, 1.352, 5.43], [10.563, 9.612, 8.081], [2.235, 6.905, 9.511], [9.192, 9.336, 2.907], [10.677, 0.633, 3.357], [9.614, 7.851, 5.515], [2.563, 9.904, 10.04], [4.475, 3.641, 1.555], [3.578, 1.826, 10.592], [8.313, 2.796, 6.258], [6.684, 7.151, 8.229], [9.15, 7.139, 1.401], [9.876, 0.88, 9.856], [7.032, 4.328, 1.662], [0.505, 7.956, 3.423], [10.569, 4.224, 5.685], [2.876, 4.768, 7.968], [4.276, 3.678, 5.969]], "Si": [[4.8, 2.234, 0.771], [0.101, 4.693, 4.181], [1.831, 6.99, 3.243], [5.37, 4.695, 5.262], [9.133, 0.126, 2.978], [5.576, 4.59, 2.321], [7.377, 3.658, 0.213], [9.564, 3.679, 6.844], [2.451, 6.337, 7.981], [0.744, 1.955, 2.739], [9.686, 1.649, 0.466], [4.069, 3.698, 7.628]], "Ta": [[4.433, 9.91, 1.151], [7.736, 1.005, 5.963], [2.248, 8.155, 0.124], [7.021, 5.364, 8.058], [3.547, 9.034, 6.241], [5.397, 7.556, 3.76], [10.598, 0.796, 8.079], [10.695, 8.042, 7.019], [9.456, 7.966, 10.498], [3.414, 0.585, 9.09], [9.214, 7.485, 3.412]], "Y": [[6.398, 9.294, 8.767], [1.659, 9.94, 3.794], [4.291, 1.667, 4.209]]}}, "structure_relaxed_by_dft": {"cubic_cell_side_angstrom": 10.797, "positions_angstrom": {"O": [[5.15, 10.506, 10.161], [3.46, 7.355, 7.244], [4.186, 10.056, 7.679], [6.147, 2.49, 10.778], [8.135, 0.679, 4.111], [8.835, 0.669, 1.506], [8.775, 2.952, 0.279], [7.377, 4.76, 9.862], [4.773, 6.12, 4.918], [1.513, 8.936, 6.1], [3.918, 2.184, 8.084], [0.308, 1.935, 1.142], [0.238, 3.35, 3.316], [6.663, 4.943, 6.153], [0.36, 8.741, 0.201], [5.525, 3.881, 3.832], [1.517, 5.555, 3.977], [8.09, 9.15, 10.211], [3.33, 10.578, 4.998], [1.015, 6.507, 7.215], [9.821, 7.296, 8.846], [5.423, 9.059, 2.518], [4.202, 8.188, 0.259], [5.363, 4.417, 8.312], [5.178, 8.631, 5.352], [2.709, 9.738, 1.747], [4.898, 1.005, 1.94], [2.208, 1.518, 3.185], [7.342, 10.676, 7.344], [2.085, 6.94, 1.647], [1.709, 0.797, 8.146], [9.766, 0.661, 6.407], [10.432, 2.757, 7.903], [3.011, 7.907, 3.952], [5.15, 6.129, 2.382], [8.886, 4.981, 7.599], [9.73, 5.648, 3.703], [7.31, 7.333, 3.805], [5.98, 1.426, 5.46], [10.54, 9.625, 8.071], [2.205, 6.908, 9.513], [9.125, 9.347, 3.054], [10.68, 0.639, 3.348], [9.641, 7.881, 5.557], [2.558, 9.866, 9.959], [4.401, 3.583, 1.573], [3.534, 1.674, 10.638], [8.317, 2.822, 6.357], [6.745, 7.152, 8.227], [9.141, 7.159, 1.438], [9.851, 0.882, 9.827], [6.939, 4.325, 1.632], [0.472, 7.938, 3.391], [10.61, 4.211, 5.716], [2.843, 4.761, 7.99], [4.251, 3.701, 5.999]], "Si": [[4.754, 2.186, 0.779], [0.135, 4.689, 4.213], [1.826, 6.998, 3.265], [5.359, 4.684, 5.276], [9.131, 0.138, 2.999], [5.494, 4.561, 2.312], [7.316, 3.632, 0.202], [9.599, 3.709, 6.897], [2.429, 6.328, 7.982], [0.741, 1.954, 2.713], [9.652, 1.613, 0.451], [4.07, 3.726, 7.662]], "Ta": [[4.479, 9.871, 1.124], [7.744, 1.065, 5.955], [2.259, 8.143, 0.134], [7.044, 5.362, 8.041], [3.536, 9.018, 6.215], [5.442, 7.522, 3.764], [10.618, 0.804, 8.057], [10.717, 8.059, 7.022], [9.497, 8.037, 10.504], [3.394, 0.533, 9.052], [9.234, 7.455, 3.345]], "Y": [[6.468, 9.32, 8.721], [1.663, 9.954, 3.765], [4.307, 1.636, 4.189]]}}, "run_times": ["a learned potential's quench at 7 K/ps in LAMMPS, 4 melts to a run, 4 runs (397 to 404 atoms): 2,840 to 3,066 s each on 4 vCPUs (AMD EPYC, Intel Xeon).", "a learned potential's quench of 6 small cells in LAMMPS (79 atoms): 186 s on 4 vCPUs (AMD EPYC).", "r²SCAN relaxation, 6 runs (79 to 82 atoms): 39 to 123 s each on 16 vCPUs (AMD EPYC, Intel Xeon).", "r²SCAN single point, 6 runs (79 to 82 atoms): 6 to 15 s each on 16 vCPUs (AMD EPYC, Intel Xeon).", "HSE06 single point, 6 runs (79 to 82 atoms): 33 to 44 s each on 16 vCPUs (Intel Xeon)."]}